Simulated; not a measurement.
{"subject": "Diffusion of Mg in place of Al, with one Al vacancy, along the Σ5 (310)[001] symmetric tilt boundary of Al3Sc (L12)", "series": ["Vacancies, alone or with a guest, diffusing along the Σ5 (310)[001] symmetric tilt boundary of Al3Sc (L12), in which the moving element changes", "Diffusion of Mg in place of Al, with one Al vacancy, along grain boundaries of Al3Sc (L12), in which the boundary changes"], "method": "Plane-wave PAW r²SCAN, at a cutoff of 330 eV, with no spin–orbit coupling, zero-point energy, tunnelling or entropy. The periodic cell has 176 sites and one defect, 8.2 Å from its images. Its size is fixed, as are the atoms at its second boundary, 14.6 Å away. The perfect crystal's cell has 108 sites, and meshes that are about as dense. A learned potential proposed the defect's forms and the hops between them, some of several atoms at once, within about 4.5 Å of the boundary. An optimiser of ours then relaxed on r²SCAN's forces the forms that might be lowest, and the forms and saddles of the lowest routes, aiming at 0.03 eV/Å, on 4 k-points and with a Gaussian smearing of 0.25 eV. Those runs had no spin. It passed by those of the host's hops that the potential, corrected by the case's DFT results, put about 0.3 eV or more under their route's top. Hops in which atoms pass from site to site in a ring round the cell, or that take an antisite about half its width from the rest of the defect, were left out. Each relaxed hop was traced from end to end, in steps that move no atom by more than about 1 Å, so a short one may have no points but its ends and its top. No frequencies were calculated. Each energy is a single point on 19 k-points, with a search for lower electronic states, extrapolated from a smearing of 0.15 eV. There the program solves a few k-points and interpolates to the rest, and the search's trials take a coarser mesh. The other methods are such single points on r²SCAN's deciding structures, on 19 k-points, scaled to their own volume of Al3Sc: PBEsol (300 eV, lengths × 0.9961) and RPBE (300 eV, lengths × 1.0128). Lengths, charges and moments are r²SCAN's. A route is a chain of hops that carries Mg on without end, at least partly along the named direction, and its migration barrier is its highest point over that defect's lowest form. A guest and its vacancy or extra atom travel together, within about half the cell's width, so routes on which they part are left out. Of the host's atoms only Al was sent from site to site, so forms and routes with antisites weren't sought, though any that turned up count. They could raise or lower the barrier. Each migration barrier counts from the lowest state in its own cell, so where the boundary binds the mover it can have a higher one than the crystal and still carry more.", "known_errors": "In random cases without a gap, a second search, twice as hard and on another potential, changed the easiest direction's value by 0.03 eV on average (2% of the mean value), and by over 0.1 eV in 4 of 32, and the other direction's by 0.02 eV on average (1% of the mean value), and by over 0.1 eV in 3 of 32. In tests, mostly of metals' grain boundaries, a new search in a cell of about twice the area changed the easiest direction's value by 0.15 eV on average (8% of the mean value), and by over 0.1 eV in 7 of 12, and the other direction's by 0.13 eV on average (6% of the mean value), and by over 0.1 eV in 3 of 11. One ordered boundary or interface at 0 K isn't a real one, which is more disordered and has many routes. ", "lab_check": "Too few measurements could be compared to pass or fail our migration barriers in conducting compounds. The mean error of r²SCAN was 1.56 eV for 3 loosely measured activation energies of guests in films of TiN (205% of their size, with all of ours too high). Such measurements disagree widely, and a film may have open gaps between its grains.", "clean_boundary": {"method": "r²SCAN", "crystal": "L12", "sigma": 5, "disorientation_deg": 36.87, "energy_J_m2": 0.948, "excess_volume_A": 0.36, "work_of_separation_J_m2": 2.34, "roomiest_hole_radius_A": 2.33, "roomiest_hole_radius_in_the_bulk_A": 2.04, "repeat_in_coincidence_cells": 1, "found_by": "A search of 14,203 trials on interatomic potentials, ranked by the learned PET-MAD, varied the grains' slide, the boundary's number of atoms and its repeat, at the crystal's composition. r²SCAN relaxed the lowest candidates, and this is the lowest of those that ended soundly, or the simplest that ties with it."}, "in_the_perfect_crystal": [{"defect": "Mg in place of Al, with one Al vacancy", "searched": {"PET-MAD": {"starts": 30, "forms": 9, "paths": 35}, "r²SCAN": {"forms": 11, "paths": 3, "further_tops_looked_at": 10}}, "forms": [{"form": "A", "Mg": {"neighbours_A": {"Al": [2.91, 2.91, 2.91, 2.91, 2.91, 2.91, 2.91, 2.91], "Sc": [2.94, 2.94, 2.94, 2.94]}, "next_atom_beyond_those_A": 4.08, "Voronoi_volume_A3": 17.6, "from_the_nearest_Al_site_A": 0.0, "Bader_charge_e": 1.47}, "emptiest_Al_site_before_it_was_emptied": {"neighbours_A": {"Sc": [2.89, 2.89, 2.89, 2.89], "Al": [2.89, 2.89, 2.89, 2.89, 2.89, 2.89, 2.89, 2.89]}, "next_atom_beyond_those_A": 4.09, "Voronoi_volume_A3": 17.1}, "nearest_atom_to_that_site_now_A": 2.85, "Mg_to_that_A": 7.08, "over_the_lowest_form_eV": {"r²SCAN": 0.0}}, {"form": "B", "Mg": {"neighbours_A": {"Al": [2.9, 2.9, 2.91, 2.91, 2.91, 2.91, 2.91, 2.91], "Sc": [2.94, 2.94, 2.94, 2.94]}, "next_atom_beyond_those_A": 4.08, "Voronoi_volume_A3": 17.6, "from_the_nearest_Al_site_A": 0.0, "Bader_charge_e": 1.47}, "emptiest_Al_site_before_it_was_emptied": {"neighbours_A": {"Sc": [2.89, 2.89, 2.89, 2.89], "Al": [2.89, 2.89, 2.89, 2.89, 2.89, 2.89, 2.89, 2.89]}, "next_atom_beyond_those_A": 4.09, "Voronoi_volume_A3": 17.1}, "nearest_atom_to_that_site_now_A": 2.86, "Mg_to_that_A": 7.64, "over_the_lowest_form_eV": {"r²SCAN": 0.01}}, {"form": "C", "Mg": {"neighbours_A": {"Al": [2.9, 2.9, 2.9, 2.9, 2.9, 2.9, 2.9, 2.9], "Sc": [2.94, 2.94, 2.94, 2.94]}, "next_atom_beyond_those_A": 4.06, "Voronoi_volume_A3": 17.5, "from_the_nearest_Al_site_A": 0.0, "Bader_charge_e": 1.46}, "emptiest_Al_site_before_it_was_emptied": {"neighbours_A": {"Sc": [2.89, 2.89, 2.89, 2.89], "Al": [2.89, 2.89, 2.89, 2.89, 2.89, 2.89, 2.89, 2.89]}, "next_atom_beyond_those_A": 4.09, "Voronoi_volume_A3": 17.1}, "nearest_atom_to_that_site_now_A": 2.86, "Mg_to_that_A": 4.09, "over_the_lowest_form_eV": {"r²SCAN": 0.04}}, {"form": "D", "Mg": {"neighbours_A": {"Al": [2.86, 2.87, 2.9, 2.9, 2.95, 2.96, 2.98], "Sc": [2.93, 2.93, 2.97, 2.97]}, "next_atom_beyond_those_A": 3.96, "Voronoi_volume_A3": 19.4, "from_the_nearest_Al_site_A": 0.1, "Bader_charge_e": 1.41}, "emptiest_Al_site_before_it_was_emptied": {"neighbours_A": {"Sc": [2.89, 2.89, 2.89, 2.89], "Al": [2.89, 2.89, 2.89, 2.89, 2.89, 2.89, 2.89, 2.89]}, "next_atom_beyond_those_A": 4.09, "Voronoi_volume_A3": 17.1}, "nearest_atom_to_that_site_now_A": 2.79, "Mg_to_that_A": 2.79, "over_the_lowest_form_eV": {"r²SCAN": 0.07}}], "main_hops": [{"hop": 1, "between_forms": ["D", "D"], "atoms_that_move_A": [["Mg", 2.69]], "Mg_at_the_top": {"neighbours_A": {"Al": [2.61, 2.61, 3.03, 3.03, 3.33, 3.34], "Sc": [2.81, 2.81]}, "next_atom_beyond_those_A": 3.71, "Voronoi_volume_A3": 22.2, "Bader_charge_e": 1.37}, "top_over_its_two_ends_eV": {"r²SCAN": [0.72, 0.72]}, "top_over_the_lowest_form_eV": {"r²SCAN": 0.79}}, {"hop": 2, "between_forms": ["one that isn't listed", "D"], "atoms_that_move_A": [["Al", 2.79]], "Al_at_the_top": {"neighbours_A": {"Al": [2.55, 2.55, 2.98, 2.99], "Sc": [2.77, 2.77]}, "next_atom_beyond_those_A": 3.33, "Voronoi_volume_A3": 21.7, "Bader_charge_e": -0.81}, "top_over_the_lowest_form_eV": {"r²SCAN": 0.99}}, {"hop": 3, "between_forms": ["C", "D"], "atoms_that_move_A": [["Al", 2.85]], "Al_at_the_top": {"neighbours_A": {"Al": [2.55, 2.55, 3.01], "Sc": [2.77, 2.77], "Mg": [2.92]}, "next_atom_beyond_those_A": 3.39, "Voronoi_volume_A3": 21.7, "Bader_charge_e": -0.88}, "top_over_its_two_ends_eV": {"r²SCAN": [1.05, 1.03]}, "top_over_the_lowest_form_eV": {"r²SCAN": 1.09}}], "lowest_route_in_any_direction": {"hops_in_a_repeat": 6, "repeat_A": 4.09, "highest_hop": 3, "migration_barrier_eV": {"r²SCAN": 1.09, "PBEsol": 1.02, "RPBE": 0.95}}}], "at_the_boundary": [{"defect": "Mg in place of Al, with one Al vacancy", "searched": {"PET-MAD": {"starts": 292, "forms": 265, "paths": 323}, "r²SCAN": {"forms": 29, "paths": 16, "further_tops_looked_at": 5}}, "forms": [{"form": "A", "Mg": {"height_A": 1.11, "neighbours_A": {"Al": [2.71, 2.8, 2.81, 2.85, 2.89, 3.06, 3.08, 3.32], "Sc": [3.03, 3.12, 3.31]}, "next_atom_beyond_those_A": 3.85, "Voronoi_volume_A3": 20.4, "from_the_nearest_Al_site_A": 0.23}, "emptiest_Al_site_before_it_was_emptied": {"height_A": 0.86, "neighbours_A": {"Al": [2.65, 2.7, 2.72, 2.72, 2.72, 2.76, 2.82, 2.82], "Sc": [3.01, 3.01]}, "next_atom_beyond_those_A": 3.91, "Voronoi_volume_A3": 16.8}, "nearest_atom_to_that_site_now_A": 2.54, "Mg_to_that_A": 2.62, "over_the_lowest_form_eV": {"r²SCAN": 0.0}}, {"form": "B", "Mg": {"height_A": 0.89, "neighbours_A": {"Al": [2.71, 2.73, 2.74, 2.74, 2.74, 2.76, 2.83, 2.84], "Sc": [3.07, 3.07]}, "next_atom_beyond_those_A": 3.86, "Voronoi_volume_A3": 17.3, "from_the_nearest_Al_site_A": 0.02}, "emptiest_Al_site_before_it_was_emptied": {"height_A": 0.86, "neighbours_A": {"Al": [2.65, 2.7, 2.72, 2.72, 2.72, 2.76, 2.82, 2.82], "Sc": [3.01, 3.01]}, "next_atom_beyond_those_A": 3.91, "Voronoi_volume_A3": 16.8}, "nearest_atom_to_that_site_now_A": 2.6, "Mg_to_that_A": 4.09, "over_the_lowest_form_eV": {"r²SCAN": 0.07}}, {"form": "C", "Mg": {"height_A": 2.43, "neighbours_A": {"Al": [2.75, 2.78, 2.85, 2.85, 2.91, 2.91, 2.99, 3.02], "Sc": [2.97, 3.09, 3.18]}, "next_atom_beyond_those_A": 3.94, "Voronoi_volume_A3": 19.3, "from_the_nearest_Al_site_A": 0.16}, "emptiest_Al_site_before_it_was_emptied": {"height_A": 0.86, "neighbours_A": {"Al": [2.65, 2.7, 2.72, 2.72, 2.72, 2.76, 2.82, 2.82], "Sc": [3.01, 3.01]}, "next_atom_beyond_those_A": 3.91, "Voronoi_volume_A3": 16.8}, "nearest_atom_to_that_site_now_A": 2.58, "Mg_to_that_A": 2.58, "over_the_lowest_form_eV": {"r²SCAN": 0.24}}, {"form": "D", "Mg": {"height_A": 1.08, "neighbours_A": {"Al": [2.69, 2.7, 2.75, 2.84, 2.87, 2.9, 3.1], "Sc": [3.03, 3.33]}, "next_atom_beyond_those_A": 3.43, "Voronoi_volume_A3": 20.5, "from_the_nearest_Al_site_A": 0.43}, "emptiest_Al_site_before_it_was_emptied": {"height_A": 2.5, "neighbours_A": {"Al": [2.72, 2.72, 2.79, 2.79, 2.85, 2.93, 2.96, 2.96, 2.98], "Sc": [2.94, 2.94, 3.11]}, "next_atom_beyond_those_A": 3.97, "Voronoi_volume_A3": 17.0}, "nearest_atom_to_that_site_now_A": 2.3, "Mg_to_that_A": 2.3, "over_the_lowest_form_eV": {"r²SCAN": 0.77}}, {"form": "E", "Mg": {"height_A": 1.0, "neighbours_A": {"Al": [2.67, 2.68, 2.78, 2.83, 3.13, 3.16, 3.16], "Sc": [3.01, 3.01]}, "next_atom_beyond_those_A": 3.36, "Voronoi_volume_A3": 20.7, "from_the_nearest_Al_site_A": 0.51}, "emptiest_Al_site_before_it_was_emptied": {"height_A": 1.86, "neighbours_A": {"Al": [2.65, 2.72, 2.79, 2.79, 2.91, 2.91, 2.94, 2.94], "Sc": [2.93, 2.97, 3.15, 3.15]}, "next_atom_beyond_those_A": 4.04, "Voronoi_volume_A3": 17.2}, "nearest_atom_to_that_site_now_A": 2.22, "Mg_to_that_A": 2.22, "over_the_lowest_form_eV": {"r²SCAN": 0.92}}, {"form": "F", "Mg": {"height_A": 3.56, "neighbours_A": {"Al": [2.69, 2.76, 2.87, 2.88, 2.91, 2.97, 3.0], "Sc": [2.9, 2.99, 3.0, 3.13]}, "next_atom_beyond_those_A": 3.99, "Voronoi_volume_A3": 18.9, "from_the_nearest_Al_site_A": 0.08}, "emptiest_Al_site_before_it_was_emptied": {"height_A": 2.92, "neighbours_A": {"Al": [2.72, 2.72, 2.87, 2.87, 2.88, 2.9, 2.91, 2.91], "Sc": [2.91, 2.91, 3.05, 3.05]}, "next_atom_beyond_those_A": 3.95, "Voronoi_volume_A3": 17.1}, "nearest_atom_to_that_site_now_A": 2.59, "Mg_to_that_A": 2.81, "over_the_lowest_form_eV": {"r²SCAN": 1.6}}, {"form": "G", "Mg": {"height_A": 2.93, "neighbours_A": {"Al": [2.71, 2.77, 2.87, 2.89, 2.92, 2.92, 2.95], "Sc": [2.94, 2.97, 3.13, 3.15]}, "next_atom_beyond_those_A": 3.93, "Voronoi_volume_A3": 19.0, "from_the_nearest_Al_site_A": 0.06}, "emptiest_Al_site_before_it_was_emptied": {"height_A": 3.56, "neighbours_A": {"Al": [2.71, 2.71, 2.87, 2.87, 2.88, 2.88, 2.95, 2.95], "Sc": [2.88, 2.92, 2.92, 3.04]}, "next_atom_beyond_those_A": 4.09, "Voronoi_volume_A3": 16.9}, "nearest_atom_to_that_site_now_A": 2.49, "Mg_to_that_A": 2.85, "over_the_lowest_form_eV": {"r²SCAN": 1.63}}], "main_hops": [{"hop": 1, "between_forms": ["D", "C"], "atoms_that_move_A": [["Mg", 2.15]], "Mg_at_the_top": {"height_A": 1.53, "neighbours_A": {"Al": [2.62, 2.68, 2.71, 2.96, 3.18], "Sc": [2.94, 3.27]}, "next_atom_beyond_those_A": 3.32, "Voronoi_volume_A3": 21.9}, "top_over_its_two_ends_eV": {"r²SCAN": [0.15, 0.68]}, "top_over_the_lowest_form_eV": {"r²SCAN": 0.92}}, {"hop": 2, "between_forms": ["D", "E"], "atoms_that_move_A": [["Al", 2.99]], "Al_at_the_top": {"height_A": 2.21, "neighbours_A": {"Al": [2.51, 2.64, 2.85, 3.0], "Mg": [2.67], "Sc": [2.86, 2.92]}, "next_atom_beyond_those_A": 3.26, "Voronoi_volume_A3": 20.0}, "top_over_its_two_ends_eV": {"r²SCAN": [0.62, 0.47]}, "top_over_the_lowest_form_eV": {"r²SCAN": 1.39}}, {"hop": 3, "between_forms": ["one that isn't listed", "one that isn't listed"], "atoms_that_move_A": [["Mg", 2.77]], "Mg_at_the_top": {"height_A": 2.6, "neighbours_A": {"Al": [2.57, 2.7, 3.02, 3.08, 3.09], "Sc": [2.74, 2.96]}, "next_atom_beyond_those_A": 3.35, "Voronoi_volume_A3": 21.9}, "top_over_the_lowest_form_eV": {"r²SCAN": 2.25}}, {"hop": 4, "between_forms": ["F", "G"], "atoms_that_move_A": [["Mg", 2.78]], "Mg_at_the_top": {"height_A": 3.19, "neighbours_A": {"Al": [2.57, 2.71, 3.08, 3.15, 3.22], "Sc": [2.75, 2.92]}, "next_atom_beyond_those_A": 3.3, "Voronoi_volume_A3": 22.2}, "top_over_its_two_ends_eV": {"r²SCAN": [0.74, 0.71]}, "top_over_the_lowest_form_eV": {"r²SCAN": 2.34}}], "lowest_route_along_[001]": {"hops_in_a_repeat": 6, "repeat_A": {"[001]": 4.09, "[1-30]": 0.0}, "highest_hop": 2, "migration_barrier_eV": {"r²SCAN": 1.39, "PBEsol": 1.32, "RPBE": 1.19}}, "lowest_route_along_[1-30]": {"hops_in_a_repeat": 33, "repeat_A": {"[001]": 0.0, "[1-30]": 12.92}, "highest_hop": 4, "migration_barrier_eV": {"r²SCAN": 2.34, "PBEsol": 2.19, "RPBE": 2.05}}}], "result": {"in the perfect crystal": {"migration_barrier_eV": {"r²SCAN": 1.09, "PBEsol": 1.02, "RPBE": 0.95}}, "along [001]": {"migration_barrier_eV": {"r²SCAN": 1.39, "PBEsol": 1.32, "RPBE": 1.19}}, "along [1-30]": {"migration_barrier_eV": {"r²SCAN": 2.34, "PBEsol": 2.19, "RPBE": 2.05}}, "segregation_energy_eV_negative_if_bound": {"r²SCAN": -1.38, "PBEsol": -1.35, "RPBE": -1.18}, "easiest_top_over_the_lowest_state_in_the_perfect_crystal_eV": {"r²SCAN": 0.01, "PBEsol": -0.03, "RPBE": 0.01}, "easiest_direction_less_the_perfect_crystal_eV": {"r²SCAN": 0.3, "PBEsol": 0.3, "RPBE": 0.24}, "agreement": "The methods agree on the sign. In r²SCAN, PBEsol and RPBE the migration barrier is higher along the boundary. They span 0.06 eV, or 20% of the largest.", "with_the_segregation_energy_counted": {"about": "That difference plus the segregation energy is the change in the activation energy of the flux that this defect carries, while it's dilute and in equilibrium with the perfect crystal. A strongly bound one soon fills its sites, and then gains less. Another defect may carry more.", "easiest_direction_less_the_perfect_crystal_eV": {"r²SCAN": -1.09, "PBEsol": -1.05, "RPBE": -0.94}, "agreement": "The methods agree on the sign. In r²SCAN, PBEsol and RPBE that flux has a lower activation energy along the boundary. They span 0.15 eV, or 14% of the largest."}, "log10_rates": {"about": "The common logarithm of (kT/h) exp(−E/kT), per second, with that migration barrier as E. The prefactor is assumed, and entropies and correlation are left out, so it may be off by a few powers of ten. It's for a defect that is already there.", "at_100_C": {"easiest direction": {"r²SCAN": -5.9, "PBEsol": -4.9, "RPBE": -3.2, "spread": 2.7}, "perfect crystal": {"r²SCAN": -1.8, "PBEsol": -0.9, "RPBE": 0.1, "spread": 1.9}}, "at_400_C": {"easiest direction": {"r²SCAN": 2.7, "PBEsol": 3.3, "RPBE": 4.2, "spread": 1.5}, "perfect crystal": {"r²SCAN": 5.0, "PBEsol": 5.5, "RPBE": 6.0, "spread": 1.0}}}}, "structures": {"of": "Mg in place of Al, with one Al vacancy, at the boundary, relaxed in r²SCAN", "cell_A": [[8.1732, 0.0, 0.0], [4.0866, 12.923, 0.0], [0.0, 0.0, 29.1493]], "boundary_at_z_A": 14.57, "symbols": "Sc Sc Sc Sc Sc Sc Al Al Al Al Al Al Al Al Al Al Al Al Al Al Al Al Al Al Sc Sc Sc Sc Sc Sc Sc Sc Sc Sc Sc Sc Sc Sc Sc Sc Sc Sc Sc Sc Sc Sc Sc Sc Sc Sc Sc Sc Sc Sc Sc Sc Sc Sc Sc Sc Sc Sc Al Al Al Al Al Al Al Al Al Al Al Al Al Al Al Al Al Al Al Al Al Al Al Al Al Al Al Al Al Al Al Al Al Al Al Al Al Al Al Al Al Al Al Al Al Al Al Al Al Al Al Al Al Al Al Al Al Al Al Al Al Al Al Al Al Al Al Al Al Al Al Al Al Al Al Al Al Al Al Al Al Al Al Al Al Al Al Al Al Al Al Al Al Al Al Al Al Al Al Al Al Al Al Al Al Al Al Al Al Al Al Al Mg", "lowest_form_A": [[3.06, 11.27, 1.95], [1.02, 10.69, 28.38], [1.02, 3.98, 28.72], [7.15, 11.27, 1.95], [5.11, 10.69, 28.38], [5.11, 3.98, 28.72], [3.06, 8.68, 0.65], [3.06, 2.18, 0.86], [1.02, 6.67, 1.2], [1.02, 0.28, 1.24], [3.06, 4.71, 1.86], [3.06, 8.88, 27.26], [3.06, 2.26, 27.37], [3.06, 12.73, 28.6], [3.06, 6.12, 28.77], [7.15, 8.68, 0.65], [7.15, 2.18, 0.86], [5.11, 6.67, 1.2], [5.11, 0.28, 1.24], [7.15, 4.71, 1.86], [7.15, 8.88, 27.26], [7.15, 2.26, 27.37], [7.15, 12.73, 28.6], [7.15, 6.12, 28.77], [3.07, 7.36, 3.22], [3.07, 3.52, 4.54], [3.06, 12.54, 5.8], [3.06, 8.66, 7.11], [3.06, 4.79, 8.42], [3.06, 0.89, 9.67], [3.06, 9.96, 10.93], [3.06, 6.04, 12.38], [3.05, 2.26, 13.79], [3.11, 8.95, 14.15], [1.04, 1.66, 16.51], [1.02, 5.58, 17.78], [1.02, 9.4, 19.1], [1.02, 0.38, 20.37], [1.02, 4.27, 21.68], [1.02, 8.14, 22.99], [1.02, 12.03, 24.25], [1.02, 2.96, 25.48], [1.02, 6.9, 26.94], [7.15, 7.36, 3.22], [7.15, 3.52, 4.54], [7.15, 12.54, 5.8], [7.15, 8.66, 7.11], [7.15, 4.79, 8.42], [7.15, 0.89, 9.69], [7.16, 9.95, 10.92], [7.16, 6.04, 12.38], [7.15, 2.25, 13.78], [7.13, 8.94, 14.14], [5.07, 1.67, 16.52], [5.12, 5.56, 17.79], [5.11, 9.41, 19.12], [5.11, 0.38, 20.36], [5.11, 4.27, 21.68], [5.11, 8.14, 23.0], [5.11, 12.03, 24.25], [5.11, 2.96, 25.48], [5.11, 6.9, 26.94], [1.02, 9.31, 2.43], [1.02, 2.92, 2.5], [3.07, 0.92, 3.26], [1.02, 11.91, 3.85], [1.02, 5.43, 3.85], [3.06, 9.95, 4.49], [1.02, 8.02, 5.15], [1.02, 1.56, 5.16], [3.06, 6.08, 5.82], [1.02, 10.6, 6.44], [1.02, 4.15, 6.47], [3.06, 2.2, 7.11], [1.02, 0.27, 7.74], [1.02, 6.72, 7.75], [3.06, 11.24, 8.38], [1.02, 9.29, 9.05], [1.02, 2.85, 9.07], [3.06, 7.36, 9.75], [1.02, 11.89, 10.35], [1.02, 5.48, 10.37], [3.06, 3.44, 11.02], [1.03, 1.52, 11.65], [1.02, 8.08, 11.79], [3.05, 12.47, 12.37], [1.02, 4.05, 12.68], [1.02, 10.67, 12.9], [1.06, 0.21, 14.03], [1.03, 6.85, 14.21], [1.02, 4.26, 15.22], [3.06, 6.27, 15.79], [1.02, 8.31, 16.4], [3.06, 3.62, 17.0], [3.06, 9.98, 17.07], [1.0, 11.95, 17.74], [3.06, 1.02, 18.43], [3.07, 7.51, 18.4], [1.02, 2.98, 19.05], [3.06, 4.91, 19.71], [3.06, 11.36, 19.71], [1.03, 6.84, 20.38], [3.06, 2.33, 21.0], [3.07, 8.78, 21.04], [1.02, 10.72, 21.68], [3.06, 12.65, 22.3], [3.07, 6.2, 22.31], [1.02, 1.68, 22.94], [3.06, 3.63, 23.61], [3.07, 10.08, 23.64], [1.02, 5.56, 24.31], [3.07, 1.02, 24.88], [3.07, 7.46, 24.94], [1.02, 9.48, 25.59], [3.06, 11.4, 26.22], [3.06, 4.86, 26.34], [1.02, 0.44, 26.89], [5.11, 9.31, 2.43], [5.11, 2.92, 2.51], [7.15, 0.92, 3.26], [5.11, 11.91, 3.85], [5.11, 5.43, 3.85], [7.15, 9.95, 4.49], [5.11, 8.02, 5.15], [5.11, 1.56, 5.16], [7.15, 6.08, 5.82], [5.11, 10.6, 6.44], [5.11, 4.15, 6.47], [7.15, 2.2, 7.12], [5.11, 0.27, 7.74], [5.11, 6.72, 7.75], [7.16, 11.24, 8.38], [5.11, 9.29, 9.06], [5.11, 2.85, 9.07], [7.16, 7.36, 9.75], [5.11, 11.9, 10.31], [5.11, 5.48, 10.37], [7.15, 3.45, 11.02], [5.1, 1.53, 11.66], [5.11, 8.06, 11.77], [7.15, 12.47, 12.32], [5.11, 4.05, 12.69], [5.11, 10.68, 12.8], [5.04, 0.2, 14.02], [5.11, 6.8, 14.21], [5.11, 4.25, 15.23], [5.16, 10.71, 15.46], [7.16, 6.26, 15.78], [7.18, 12.59, 15.84], [5.13, 8.2, 16.46], [7.15, 3.59, 16.99], [7.19, 10.03, 17.07], [5.11, 12.0, 17.84], [7.14, 1.01, 18.4], [7.16, 7.51, 18.4], [5.11, 2.97, 19.06], [7.16, 4.91, 19.71], [7.16, 11.36, 19.71], [5.11, 6.84, 20.38], [7.15, 2.33, 21.0], [7.15, 8.78, 21.04], [5.11, 10.72, 21.68], [7.15, 12.65, 22.3], [7.15, 6.2, 22.31], [5.11, 1.68, 22.94], [7.15, 3.63, 23.61], [7.15, 10.08, 23.64], [5.11, 5.56, 24.31], [7.15, 1.02, 24.88], [7.15, 7.46, 24.94], [5.11, 9.48, 25.59], [7.15, 11.4, 26.22], [7.15, 4.86, 26.34], [5.11, 0.44, 26.9], [2.98, 12.47, 15.69]], "top_of_the_easiest_route_A": [[3.06, 11.27, 1.95], [1.02, 10.69, 28.38], [1.02, 3.98, 28.72], [7.15, 11.27, 1.95], [5.11, 10.69, 28.38], [5.11, 3.98, 28.72], [3.06, 8.68, 0.65], [3.06, 2.18, 0.86], [1.02, 6.67, 1.2], [1.02, 0.28, 1.24], [3.06, 4.71, 1.86], [3.06, 8.88, 27.26], [3.06, 2.26, 27.37], [3.06, 12.73, 28.6], [3.06, 6.12, 28.77], [7.15, 8.68, 0.65], [7.15, 2.18, 0.86], [5.11, 6.67, 1.2], [5.11, 0.28, 1.24], [7.15, 4.71, 1.86], [7.15, 8.88, 27.26], [7.15, 2.26, 27.37], [7.15, 12.73, 28.6], [7.15, 6.12, 28.77], [3.07, 7.35, 3.22], [3.07, 3.51, 4.54], [3.07, 12.54, 5.79], [3.07, 8.64, 7.1], [3.07, 4.77, 8.42], [3.07, 0.88, 9.68], [3.08, 9.94, 10.89], [3.0, 6.0, 12.41], [3.09, 2.22, 13.8], [3.22, 8.86, 13.96], [1.03, 1.74, 16.5], [1.05, 5.64, 17.75], [1.04, 9.42, 19.07], [1.02, 0.41, 20.37], [1.01, 4.28, 21.69], [1.01, 8.15, 23.0], [1.02, 12.04, 24.25], [1.02, 2.97, 25.49], [1.02, 6.9, 26.95], [7.15, 7.35, 3.22], [7.16, 3.51, 4.54], [7.15, 12.54, 5.79], [7.15, 8.64, 7.1], [7.16, 4.77, 8.42], [7.15, 0.88, 9.68], [7.15, 9.94, 10.9], [7.23, 6.0, 12.39], [7.14, 2.22, 13.8], [7.01, 8.98, 14.06], [5.12, 1.66, 16.52], [5.11, 5.58, 17.8], [5.04, 9.42, 19.05], [5.1, 0.41, 20.37], [5.11, 4.28, 21.69], [5.11, 8.15, 23.0], [5.11, 12.04, 24.24], [5.11, 2.97, 25.49], [5.11, 6.9, 26.94], [1.02, 9.31, 2.43], [1.02, 2.92, 2.5], [3.07, 0.92, 3.26], [1.02, 11.9, 3.85], [1.02, 5.42, 3.85], [3.07, 9.94, 4.49], [1.02, 8.01, 5.14], [1.02, 1.56, 5.15], [3.07, 6.07, 5.81], [1.02, 10.59, 6.43], [1.03, 4.14, 6.47], [3.07, 2.19, 7.11], [1.02, 0.26, 7.73], [1.03, 6.7, 7.74], [3.06, 11.24, 8.36], [1.02, 9.27, 9.04], [1.03, 2.83, 9.07], [3.06, 7.34, 9.74], [1.02, 11.88, 10.31], [1.03, 5.45, 10.36], [3.08, 3.42, 11.02], [1.03, 1.48, 11.66], [1.02, 8.06, 11.79], [3.06, 12.46, 12.33], [1.03, 3.98, 12.66], [1.03, 10.61, 12.78], [1.02, 0.19, 14.06], [1.04, 7.1, 14.44], [1.05, 4.36, 15.16], [3.14, 6.26, 15.73], [3.08, 12.71, 15.84], [2.77, 8.88, 16.78], [3.07, 3.64, 16.99], [1.0, 12.03, 17.84], [3.06, 1.04, 18.42], [3.07, 7.37, 18.76], [1.02, 3.02, 19.05], [3.06, 4.87, 19.73], [3.05, 11.39, 19.7], [0.97, 6.87, 20.4], [3.06, 2.34, 21.02], [3.06, 8.83, 21.07], [1.02, 10.73, 21.67], [3.06, 12.66, 22.3], [3.06, 6.23, 22.31], [1.02, 1.69, 22.95], [3.06, 3.64, 23.62], [3.06, 10.09, 23.65], [1.02, 5.58, 24.32], [3.06, 1.03, 24.88], [3.06, 7.47, 24.94], [1.02, 9.49, 25.59], [3.06, 11.41, 26.23], [3.06, 4.87, 26.34], [1.02, 0.45, 26.9], [5.11, 9.31, 2.43], [5.11, 2.92, 2.5], [7.15, 0.92, 3.26], [5.11, 11.9, 3.85], [5.11, 5.42, 3.85], [7.15, 9.94, 4.49], [5.11, 8.01, 5.14], [5.11, 1.56, 5.16], [7.16, 6.07, 5.81], [5.11, 10.59, 6.43], [5.11, 4.14, 6.47], [7.16, 2.19, 7.11], [5.11, 0.26, 7.73], [5.11, 6.71, 7.75], [7.16, 11.23, 8.36], [5.11, 9.27, 9.04], [5.11, 2.83, 9.07], [7.16, 7.34, 9.74], [5.11, 11.89, 10.29], [5.11, 5.46, 10.37], [7.15, 3.42, 11.01], [5.12, 1.5, 11.67], [5.13, 8.01, 11.71], [7.16, 12.45, 12.34], [5.12, 4.05, 12.7], [5.1, 10.71, 12.79], [5.11, 0.15, 14.06], [5.16, 6.72, 14.1], [5.14, 4.23, 15.24], [4.86, 10.67, 15.56], [7.14, 6.25, 15.77], [7.12, 12.64, 15.83], [5.27, 8.15, 16.36], [7.17, 3.66, 17.01], [7.08, 10.08, 17.09], [5.12, 12.06, 17.82], [7.16, 1.07, 18.43], [7.15, 7.54, 18.38], [5.12, 3.0, 19.06], [7.16, 4.93, 19.71], [7.13, 11.37, 19.72], [5.16, 6.86, 20.41], [7.15, 2.35, 21.01], [7.14, 8.8, 21.02], [5.1, 10.73, 21.66], [7.15, 12.67, 22.3], [7.15, 6.22, 22.34], [5.11, 1.69, 22.94], [7.15, 3.64, 23.62], [7.15, 10.09, 23.63], [5.1, 5.57, 24.32], [7.15, 1.03, 24.88], [7.15, 7.47, 24.94], [5.11, 9.49, 25.59], [7.15, 11.41, 26.22], [7.15, 4.87, 26.34], [5.11, 0.45, 26.9], [1.12, 10.55, 15.52]]}, "run_times": ["search for forms and paths on the learned potential PET-MAD (175 atoms): 2,616 s on 16 vCPUs (AMD EPYC).", "r²SCAN relaxations of forms, paths and saddles in the DFT code, 14 runs (175 atoms): 10 to 106 s each on one H100.", "force constants on the learned potential PET-MAD, from which DFT's optimiser starts, 12 runs (175 atoms): 49 to 284 s each on 8 vCPUs (AMD EPYC, Intel Xeon).", "search for forms and paths on the learned potential PET-MAD, 10 runs (107 to 175 atoms): 2 to 468 s each on 8 vCPUs (AMD EPYC, Intel Xeon).", "r²SCAN single point, with a search for lower electronic states, in the DFT code, 11 runs (175 atoms): 34 to 41 s each on one H100.", "PBEsol stresses of the perfect crystal, for its lattice, in the DFT code (4 atoms): 5 s on 16 vCPUs (AMD EPYC).", "PBEsol single point, with a search for lower electronic states, in the DFT code, 3 runs (175 atoms): 20 to 27 s each on one H100.", "RPBE stresses of the perfect crystal, for its lattice, in the DFT code (4 atoms): 5 s on 16 vCPUs (AMD EPYC).", "RPBE single point, with a search for lower electronic states, in the DFT code, 3 runs (175 atoms): 21 to 29 s each on one H100.", "r²SCAN single point, with a search for lower electronic states, in the DFT code (176 atoms): 34 s on one H200.", "PBEsol single point, with a search for lower electronic states, in the DFT code (176 atoms): 22 s on one H200.", "RPBE single point, with a search for lower electronic states, in the DFT code (176 atoms): 19 s on one H200.", "r²SCAN relaxations of forms, paths and saddles in the DFT code, 8 runs (107 atoms): 169 to 411 s each on 8 vCPUs (AMD EPYC 9755, Intel Xeon).", "r²SCAN single point, with a search for lower electronic states, in the DFT code, 8 runs (107 to 108 atoms): 149 to 322 s each on 8 vCPUs (AMD EPYC, AMD EPYC 9755).", "PBEsol single point, with a search for lower electronic states, in the DFT code, 4 runs (107 to 108 atoms): 59 to 152 s each on 8 vCPUs (AMD EPYC, AMD EPYC 9755, Intel Xeon).", "RPBE single point, with a search for lower electronic states, in the DFT code, 4 runs (107 to 108 atoms): 64 to 161 s each on 8 vCPUs (AMD EPYC, Intel Xeon)."]}